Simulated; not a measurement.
{"formula": "FrCr5S8", "space_group": "C2/m", "property": "effective masses", "method": {"name": "r²SCAN without spin–orbit coupling or phonons, as the bare bands' conductivity masses, averaged over each edge's carriers at 300 K", "program": "The DFT code and BoltzTraP2 26.3.1", "known_error": "We have no test on magnets, whose masses depend strongly on the functional."}, "notes": ["A carrier's mass is the harmonic mean over directions.", "The distance to the next band is the least at one k-point, among the states within 0.1 eV of the edge.", "The moments are held in their order, which a real crystal may have lost at 300 K. Another order, even of nearly the same energy, can halve or double a heavy mass.", "Values are capped at 50 mₑ. A heavier mass is only rough, and the interpolation's noise can make it far too light.", "The remaining notes are on the crystal's structure and ground state.", "Nearly all the compounds of Fr from which the hull is built are copies of like elements' compounds, so a missing competing phase is likelier than usual.", "r²SCAN can choose the wrong magnetic order, or give one to a crystal that really has none."], "caution": "The crystal's structure or ground state is in some doubt; see the notes after the results.", "structure": {"cell": {"a": 18.101, "b": 3.53, "c": 8.863, "beta": 105.32}, "sites": [["Fr", "2a", 0, 0, 0], ["Cr", "2d", 0, 0.5, 0.5], ["Cr", "4i", 0.1622, 0, 0.4862], ["Cr", "4i", 0.2058, 0, 0.8327], ["S", "4i", 0.0763, 0, 0.6488], ["S", "4i", 0.2593, 0, 0.3399], ["S", "4i", 0.3264, 0, 0.0179], ["S", "4i", 0.4099, 0, 0.6569]], "relaxed_in": "r²SCAN", "starting_structure": "a guess, made by putting other elements into another crystal's structure, with its cell estimated from like compounds, by learned potentials and a fit to DFT's volumes"}, "values": {"electron_mass_mₑ": 1.4, "electron_masses_by_direction_mₑ": {"at 24° from [101]": 0.51, "along b": 5.3, "at 15° from [10−1]": 44}, "electron_density_of_states_mass_mₑ": 3.9, "effective_density_of_conduction_states_at_300_K_per_cm3": 1.9e+20, "distance_to_the_next_conduction_band_of_its_spin_eV": 0.08, "hole_mass_mₑ": 2.0, "hole_masses_by_direction_mₑ": {"at 14° from [10−1]": 0.79, "along b": 4.3, "at 25° from [101]": "over 50"}, "hole_density_of_states_mass_mₑ": 4.3, "effective_density_of_valence_states_at_300_K_per_cm3": 2.2e+20, "distance_to_the_next_valence_band_of_its_spin_eV": 0.07}, "ground_state": {"method": "r²SCAN", "program": "dft", "energy_above_hull_meV_per_atom": 0, "magnetic_order": "antiferromagnetic"}, "notes_on_the_results": {"notes": ["Holes: 0.79 mₑ at 14° from [10−1], 4.32 along b and 150 at 25° from [101], with a harmonic mean of 1.98. Their density-of-states mass, with all bands and valleys, is 4.29 mₑ. At the edge's own wavevector, the next band of its spin lies 0.23 eV lower. Among the states within 0.1 eV of the edge, that vertical distance falls to about 0.07 eV.", "The magnetic cell is twice as large as the crystal's primitive cell. That folds the bands, so the next band can be the same one, brought from another wavevector.", "The remaining notes are on the crystal's structure and ground state.", "Without a U, the gap in r²SCAN of a compound with moments on an open d shell can be several times too narrow."]}, "run_times": {"this_property": ["r²SCAN single point with band energies, 5 runs (28 atoms, 75 k-points, spin-polarised): from 83 s (bands at 34 k-points) to 7.3 min (bands at 320 k-points) on 16 vCPUs (Intel Xeon), summing to 25 min.", "BoltzTraP2, band interpolation and Boltzmann transport (28 atoms, 28 bands, 428 irreducible k-points): 6 s on 4 vCPUs (Intel Xeon).", "Together these used 6.6 vCPU-hours."]}}